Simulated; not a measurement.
{"material": "P3₁21 Se(10-10) on P4/nmm NdOBr(001)", "family": "junctions of semiconductors and insulators", "design": {"substrate": "NdOBr", "film": "Se", "fit": 1}, "method": "One abrupt interface between two stoichiometric slabs in vacuum, at 0 K, with the film strained to the substrate. Indices are on the axes of each space group's standard setting. Each crystal was relaxed beforehand in r²SCAN+rVV10 in VASP. The learned potential PET-MAD ranked its faces and endings, and with D3 chose the arrangement, and but for magnetic metals and some other magnets set the film's thinning and inner displacements and each slab's far face, which DFT holds as they are. r²SCAN+rVV10 in our DFT code (PAW, 480 eV, dipole correction) relaxed up to 6 Å on each side of the interface, and the same atoms of each slab alone, for up to three pairs of endings. The values are those of the pair with the highest work of separation less the cost of its two cuts, which is the potential's less what the bare slabs gain in DFT. Band edges are those of the unstrained bulk crystals in HSE06, plus any spin–orbit shift from r²SCAN in VASP, lined up by the atoms' potentials in each slab's middle, and followed to the interface along any field there.", "check_against_measurements": {"summary": "The valence offsets were compared with published measurements on 103 pairs, whatever face was measured, and the conduction offsets on 40, many of them derived from measured gaps. They were 0.91 and 0.93 eV off (root mean square). Half of the valence offsets were within 0.38 eV, but 19 missed by over 1 eV, and the worst by 3.9 eV. Sorted afterwards, those with a face that is said to be made neutral by a partly filled plane, or with a warning of a field, did no better than predicting no change, and those with a gap of over 6 eV were about 1.2 eV off. The work and the dipole are unchecked. About a fifth of the library was added after this comparison: most of its magnets, ordered alloys and semimetals, every crystal of over 24 atoms, and those with Pr, Nd or a noble gas.", "properties": {"valence offset": {"bar": "missed, with a mean error in a change of 0.92 eV, against a bar of 0.35 and 1.76 for predicting no change", "least_change_taken_as_resolved": "0.95 eV"}, "conduction offset": {"bar": "missed, with a mean error in a change of 0.70 eV, against a bar of 0.35 and 1.42 for predicting no change", "least_change_taken_as_resolved": "0.95 eV"}}}, "warnings": ["The 4f electrons of Nd are held in the core, as for a trivalent atom, by pslibrary's PAW files with an added f projector that was set by agreement with VASP.", "In real NdOBr, 4f levels can lie inside this gap, which may then be narrower by half an eV or more, and neither code has them.", "Nothing tests how far the two crystals would react in time, or whether this interface could be grown. Other faces, endings or oxygen contents can give very different values."], "substrate": {"formula": "NdOBr", "space_group": "P4/nmm", "lattice_lengths_A": [4.047, 4.047, 7.501], "face": "(001)", "cells_in_the_ending": 1, "outer_planes_before_relaxing": "Br, Nd at 1.5 Å, O₂ at 2.7 Å", "on_the_relaxed_bare_face": "each element's outermost atom lies at a depth of 0.0 Å for Br, 1.6 Å for Nd and 2.8 Å for O", "hse06_gap_eV": 5.5, "r2scan_rvv10_gap_without_spin_orbit_coupling_eV": 4.92, "spin_orbit_coupling_included": true, "bare_ionisation_energy_eV": 7.71, "bare_electron_affinity_eV": 2.22}, "film": {"formula": "Se", "space_group": "P3_121", "lattice_lengths_A": [4.312, 4.312, 5.031], "face": "(10-10)", "cells_in_the_ending": 1, "outer_planes_before_relaxing": "Se, Se at 0.9 Å, Se at 1.7 Å", "note": "The lattice lengths are the unstrained crystal's, and the bare levels the strained film's.", "hse06_gap_eV": 1.57, "r2scan_rvv10_gap_without_spin_orbit_coupling_eV": 1.09, "spin_orbit_coupling_included": true, "bare_ionisation_energy_eV": 5.15, "bare_electron_affinity_eV": 3.58}, "fit": "6 cells of Se(10-10) on 8 of NdOBr(001), with [1-21-6] along [1-10], in 131.0 Å² and 252 atoms; the film is strained by +4.9% and −4.0% in the plane and +0.7% along its normal", "values": {"valence_offset_eV": 2.54, "conduction_offset_eV": -1.38, "work_of_separation_J_per_m2": 0.19, "shortest_distance_across_A": 3.48, "interface_dipole_eV": -0.02, "alignment": "straddling (type I), with the lower conduction edge in Se and the higher valence edge in Se"}, "standard_errors": {}, "definitions": {"valence_offset_eV": "The film's valence edge less the substrate's.", "conduction_offset_eV": "The film's conduction edge less the substrate's.", "work_of_separation_J_per_m2": "The energy to part the interface into two relaxed slabs, with the film still strained.", "shortest_distance_across_A": "The shortest distance between an atom of the substrate and one of the film.", "interface_dipole_eV": "How far joining raises the film's levels against the substrate's, from where a common vacuum level puts them."}, "search": ["the learned potential PET-MAD, with D3's dispersion, relaxed 32 placings, and has a work of separation of 0.19 J/m² for this one", "NdOBr ends, before relaxing and in one cell of its face, in Br, Nd at 1.5 Å, O₂ at 2.7 Å", "Se ends, before relaxing and in one cell of its face, in Se, Se at 0.9 Å, Se at 1.7 Å", "Se is chiral, and the search may have laid it in either hand", "the potential has no spin, and was given La in place of Nd"], "other_endings": [], "bonding": "shortest distance across 3.48 Å (Se–Br, the film's atom first); contacts within 1.17 times their covalent radii and 0.7 Å of both atoms' shortest: none", "structure": {"cell_A": [[-8.094, 8.094, 0.0], [-4.047, -12.141, 0.0], [0.0, 0.0, 57.6]], "symbols": "Br Nd O O Nd Br Br Nd O O Nd Br Br Nd O O Nd Br Br Nd O O Nd Br Br Nd O O Nd Br Br Nd O O Nd Br Br Nd O O Nd Br Br Nd O O Nd Br Br Nd O O Nd Br Br Nd O O Nd Br Br Nd O O Nd Br Br Nd O O Nd Br Br Nd O O Nd Br Br Nd O O Nd Br Br Nd O O Nd Br Br Nd O O Nd Br Br Nd O O Nd Br Br Nd O O Nd Br Br Nd O O Nd Br Br Nd O O Nd Br Br Nd O O Nd Br Br Nd O O Nd Br Br Nd O O Nd Br Br Nd O O Nd Br Se Se Se Se Se Se Se Se Se Se Se Se Se Se Se Se Se Se Se Se Se Se Se Se Se Se Se Se Se Se Se Se Se Se Se Se Se Se Se Se Se Se Se Se Se Se Se Se Se Se Se Se Se Se Se Se Se Se Se Se Se Se Se Se Se Se Se Se Se Se Se Se Se Se Se Se Se Se Se Se Se Se Se Se Se Se Se Se Se Se Se Se Se Se Se Se Se Se Se Se Se Se Se Se Se Se Se Se", "substrate_atoms": 144, "positions_from_the_learned_potential_A": [[-6.07, -4.04, 6.51], [-8.09, -2.02, 8.13], [-8.09, -4.05, 9.37], [-6.07, -2.02, 9.37], [-6.07, -4.04, 10.61], [-8.09, -2.02, 12.15], [-6.07, -4.05, 14.26], [-8.09, -2.02, 15.77], [-8.09, -4.05, 16.95], [-6.07, -2.02, 16.95], [-6.07, -4.05, 18.13], [-8.09, -2.02, 19.65], [-6.07, -4.05, 21.76], [-8.09, -2.02, 23.28], [-8.09, -4.05, 24.51], [-6.06, -2.02, 24.53], [-6.07, -4.05, 25.75], [-8.07, -2.05, 27.33], [-6.07, 0.0, 6.51], [-8.09, 2.02, 8.13], [-8.09, 0.0, 9.37], [-6.07, 2.02, 9.37], [-6.07, 0.0, 10.61], [-8.09, 2.02, 12.15], [-6.07, 0.0, 14.26], [-8.09, 2.02, 15.77], [-8.09, 0.0, 16.95], [-6.07, 2.02, 16.95], [-6.07, 0.0, 18.13], [-8.09, 2.02, 19.65], [-6.07, 0.0, 21.76], [-8.09, 2.03, 23.3], [-8.08, 0.0, 24.53], [-6.06, 2.03, 24.56], [-6.07, -0.0, 25.78], [-8.11, 1.99, 27.41], [-6.07, 4.05, 6.51], [-8.09, 6.07, 8.13], [-8.09, 4.05, 9.37], [-10.11, -6.07, 9.37], [-6.07, 4.05, 10.61], [-8.09, 6.07, 12.15], [-6.07, 4.05, 14.26], [-8.09, 6.07, 15.77], [-8.09, 4.05, 16.95], [-10.12, -6.07, 16.95], [-6.07, 4.05, 18.13], [-8.09, 6.07, 19.65], [-6.07, 4.05, 21.76], [-8.1, 6.07, 23.3], [-8.09, 4.05, 24.56], [-6.08, 6.06, 24.54], [-6.07, 4.05, 25.8], [-8.12, 6.1, 27.44], [-10.12, 0.0, 6.51], [-4.05, -6.07, 8.13], [-4.04, -8.09, 9.37], [-10.11, 2.02, 9.37], [-10.12, 0.0, 10.61], [-4.05, -6.07, 12.15], [-10.12, 0.0, 14.26], [-4.05, -6.07, 15.77], [-4.05, -8.09, 16.95], [-2.02, -6.07, 16.95], [-10.12, 0.0, 18.13], [-4.05, -6.07, 19.65], [-10.12, 0.0, 21.76], [-4.05, -6.07, 23.28], [-4.05, -8.09, 24.52], [-10.11, 2.03, 24.53], [-10.12, -0.0, 25.75], [-4.08, -6.09, 27.37], [-2.02, -4.04, 6.51], [-4.05, -2.02, 8.13], [-4.04, -4.05, 9.37], [-2.02, -2.02, 9.37], [-2.02, -4.04, 10.61], [-4.05, -2.02, 12.15], [-2.02, -4.05, 14.26], [-4.05, -2.02, 15.77], [-4.05, -4.05, 16.95], [-2.02, -2.02, 16.95], [-2.02, -4.05, 18.13], [-4.05, -2.02, 19.65], [-2.02, -4.05, 21.76], [-4.04, -2.02, 23.3], [-4.04, -4.05, 24.53], [-2.02, -2.03, 24.55], [-2.03, -4.05, 25.78], [-4.05, -2.07, 27.39], [-2.02, 0.0, 6.51], [-4.05, 2.02, 8.13], [-4.04, 0.0, 9.37], [-6.07, -10.12, 9.37], [-2.02, 0.0, 10.61], [-4.05, 2.02, 12.15], [-2.02, 0.0, 14.26], [-4.05, 2.02, 15.77], [-4.05, 0.0, 16.95], [-2.02, 2.02, 16.95], [-2.02, 0.0, 18.13], [-4.05, 2.02, 19.65], [-2.02, 0.0, 21.76], [-4.05, 2.02, 23.3], [-4.04, 0.0, 24.55], [-6.07, -10.12, 24.54], [-2.02, 0.01, 25.78], [-4.02, 2.03, 27.42], [-6.07, -8.09, 6.51], [-8.09, -6.07, 8.13], [-8.09, -8.09, 9.37], [-6.07, -6.07, 9.37], [-6.07, -8.09, 10.61], [-8.09, -6.07, 12.15], [-6.07, -8.09, 14.26], [-8.09, -6.07, 15.77], [-4.05, 4.05, 16.95], [-6.07, -6.07, 16.95], [-6.07, -8.09, 18.13], [-8.09, -6.07, 19.65], [-6.07, -8.09, 21.76], [-8.1, -6.08, 23.28], [-4.05, 4.05, 24.55], [-6.07, -6.07, 24.52], [-6.07, -8.09, 25.76], [-8.13, -6.03, 27.38], [-10.12, -4.04, 6.51], [-4.05, -10.12, 8.13], [-12.14, -4.05, 9.37], [-10.11, -2.02, 9.37], [-10.12, -4.04, 10.61], [-4.05, -10.12, 12.15], [-10.12, -4.05, 14.26], [-4.05, -10.12, 15.77], [0.0, 0.0, 16.95], [-10.12, -2.02, 16.95], [-10.12, -4.05, 18.13], [-4.05, -10.12, 19.65], [-10.12, -4.05, 21.76], [-4.05, -10.12, 23.28], [-0.0, -0.0, 24.54], [-10.11, -2.02, 24.51], [-10.12, -4.04, 25.75], [-4.0, -10.07, 27.34], [-8.25, -0.27, 51.09], [-7.57, 1.88, 50.37], [-9.47, 2.96, 49.41], [-5.95, 0.62, 47.23], [-9.31, 1.4, 46.38], [-7.23, 3.82, 45.56], [-7.92, -0.04, 43.51], [-7.29, 2.07, 42.62], [-9.25, 3.14, 41.8], [-5.9, 0.64, 39.75], [-9.31, 1.4, 38.86], [-7.23, 3.82, 38.04], [-7.92, -0.04, 35.99], [-7.21, 2.09, 35.15], [-9.13, 3.2, 34.31], [-5.54, 0.9, 32.12], [-8.82, 1.67, 31.35], [-6.61, 4.08, 30.29], [-6.23, 5.8, 51.09], [-9.6, -4.19, 50.37], [-11.49, -3.11, 49.41], [-7.97, -5.45, 47.23], [-11.34, -4.67, 46.38], [-9.25, -2.26, 45.56], [-9.94, -6.11, 43.51], [-9.31, -4.0, 42.62], [-11.28, -2.93, 41.8], [-7.92, -5.43, 39.75], [-11.34, -4.67, 38.86], [-9.25, -2.26, 38.04], [-9.94, -6.11, 35.99], [-9.21, -3.98, 35.15], [-11.13, -2.87, 34.3], [-7.59, -5.25, 32.1], [-10.93, -4.47, 31.23], [-8.79, -1.92, 30.64], [-4.2, -9.71, 51.09], [-3.53, -7.57, 50.37], [-5.42, -6.48, 49.41], [-9.99, -0.73, 47.23], [-5.27, -8.04, 46.38], [-3.18, -5.63, 45.56], [-3.87, -9.48, 43.51], [-3.24, -7.37, 42.62], [-5.21, -6.3, 41.8], [-9.94, -0.71, 39.75], [-5.27, -8.04, 38.86], [-3.18, -5.63, 38.04], [-3.87, -9.48, 35.99], [-3.16, -7.34, 35.18], [-5.08, -6.25, 34.31], [-9.58, -0.41, 32.3], [-4.76, -7.83, 31.33], [-2.59, -5.32, 30.46], [-6.23, -4.99, 51.09], [-5.55, -2.84, 50.37], [-7.45, -1.76, 49.41], [-3.92, -4.1, 47.23], [-7.29, -3.32, 46.38], [-5.21, -0.91, 45.56], [-5.9, -4.76, 43.51], [-5.27, -2.65, 42.62], [-7.23, -1.58, 41.8], [-3.87, -4.08, 39.75], [-7.29, -3.32, 38.86], [-5.21, -0.91, 38.04], [-5.9, -4.76, 35.99], [-5.16, -2.63, 35.15], [-7.08, -1.52, 34.31], [-3.55, -3.86, 32.08], [-6.88, -3.09, 31.32], [-4.75, -0.6, 30.45], [-2.18, -3.64, 51.09], [-1.5, -1.5, 50.37], [-3.4, -0.41, 49.41], [-7.97, 5.35, 47.23], [-3.24, -1.97, 46.38], [-1.16, 0.44, 45.56], [-1.85, -3.41, 43.51], [-1.22, -1.3, 42.62], [-3.18, -0.23, 41.8], [-7.92, 5.36, 39.75], [-3.24, -1.97, 38.86], [-1.16, 0.44, 38.04], [-1.85, -3.41, 35.99], [-1.13, -1.29, 35.12], [-3.05, -0.18, 34.3], [-7.59, 5.5, 31.93], [-2.84, -1.73, 31.25], [-0.71, 0.71, 30.5], [-4.2, 1.08, 51.09], [-3.53, 3.23, 50.37], [-5.42, 4.31, 49.41], [-5.95, -10.17, 47.23], [-5.27, 2.75, 46.38], [-7.23, -6.98, 45.56], [-3.87, 1.31, 43.51], [-7.29, -8.72, 42.62], [-5.21, 4.49, 41.8], [-5.9, -10.15, 39.75], [-5.27, 2.75, 38.86], [-7.23, -6.98, 38.04], [-3.87, 1.31, 35.99], [-7.21, -8.7, 35.14], [-5.09, 4.54, 34.31], [-5.56, -9.95, 32.17], [-4.76, 2.99, 31.26], [-6.6, -6.67, 30.46]], "relaxed_positions_A": [[-6.07, -4.04, 6.51], [-8.09, -2.02, 8.13], [-8.09, -4.05, 9.37], [-6.07, -2.02, 9.37], [-6.07, -4.04, 10.61], [-8.09, -2.02, 12.15], [-6.07, -4.05, 14.26], [-8.09, -2.02, 15.77], [-8.09, -4.05, 16.95], [-6.07, -2.02, 16.95], [-6.07, -4.05, 18.13], [-8.09, -2.02, 19.65], [-6.07, -4.05, 21.76], [-8.09, -2.02, 23.28], [-8.1, -4.05, 24.45], [-6.07, -2.02, 24.46], [-6.07, -4.05, 25.64], [-8.06, -2.04, 27.2], [-6.07, 0.0, 6.51], [-8.09, 2.02, 8.13], [-8.09, 0.0, 9.37], [-6.07, 2.02, 9.37], [-6.07, 0.0, 10.61], [-8.09, 2.02, 12.15], [-6.07, 0.0, 14.26], [-8.09, 2.02, 15.77], [-8.09, 0.0, 16.95], [-6.07, 2.02, 16.95], [-6.07, 0.0, 18.13], [-8.09, 2.02, 19.65], [-6.07, 0.0, 21.76], [-8.09, 2.03, 23.29], [-8.09, 0.0, 24.46], [-6.07, 2.03, 24.48], [-6.07, -0.0, 25.65], [-8.1, 2.01, 27.27], [-6.07, 4.05, 6.51], [-8.09, 6.07, 8.13], [-8.09, 4.05, 9.37], [-10.11, -6.07, 9.37], [-6.07, 4.05, 10.61], [-8.09, 6.07, 12.15], [-6.07, 4.05, 14.26], [-8.09, 6.07, 15.77], [-8.09, 4.05, 16.95], [-10.12, -6.07, 16.95], [-6.07, 4.05, 18.13], [-8.09, 6.07, 19.65], [-6.07, 4.05, 21.76], [-8.1, 6.07, 23.29], [-8.09, 4.05, 24.48], [-6.08, 6.07, 24.47], [-6.07, 4.05, 25.66], [-8.12, 6.09, 27.29], [-10.12, 0.0, 6.51], [-4.05, -6.07, 8.13], [-4.04, -8.09, 9.37], [-10.11, 2.02, 9.37], [-10.12, 0.0, 10.61], [-4.05, -6.07, 12.15], [-10.12, 0.0, 14.26], [-4.05, -6.07, 15.77], [-4.05, -8.09, 16.95], [-2.02, -6.07, 16.95], [-10.12, 0.0, 18.13], [-4.05, -6.07, 19.65], [-10.12, 0.0, 21.76], [-4.05, -6.07, 23.28], [-4.05, -8.09, 24.45], [-10.12, 2.03, 24.47], [-10.12, -0.0, 25.63], [-4.08, -6.09, 27.24], [-2.02, -4.04, 6.51], [-4.05, -2.02, 8.13], [-4.04, -4.05, 9.37], [-2.02, -2.02, 9.37], [-2.02, -4.04, 10.61], [-4.05, -2.02, 12.15], [-2.02, -4.05, 14.26], [-4.05, -2.02, 15.77], [-4.05, -4.05, 16.95], [-2.02, -2.02, 16.95], [-2.02, -4.05, 18.13], [-4.05, -2.02, 19.65], [-2.02, -4.05, 21.76], [-4.04, -2.02, 23.29], [-4.04, -4.05, 24.47], [-2.02, -2.02, 24.48], [-2.03, -4.05, 25.66], [-4.05, -2.06, 27.25], [-2.02, 0.0, 6.51], [-4.05, 2.02, 8.13], [-4.04, 0.0, 9.37], [-6.07, -10.12, 9.37], [-2.02, 0.0, 10.61], [-4.05, 2.02, 12.15], [-2.02, 0.0, 14.26], [-4.05, 2.02, 15.77], [-4.05, 0.0, 16.95], [-2.02, 2.02, 16.95], [-2.02, 0.0, 18.13], [-4.05, 2.02, 19.65], [-2.02, 0.0, 21.76], [-4.05, 2.02, 23.29], [-4.04, -0.0, 24.48], [-6.07, -10.12, 24.47], [-2.02, 0.0, 25.65], [-4.03, 2.03, 27.28], [-6.07, -8.09, 6.51], [-8.09, -6.07, 8.13], [-8.09, -8.09, 9.37], [-6.07, -6.07, 9.37], [-6.07, -8.09, 10.61], [-8.09, -6.07, 12.15], [-6.07, -8.09, 14.26], [-8.09, -6.07, 15.77], [-4.05, 4.05, 16.95], [-6.07, -6.07, 16.95], [-6.07, -8.09, 18.13], [-8.09, -6.07, 19.65], [-6.07, -8.09, 21.76], [-8.1, -6.07, 23.28], [-4.05, 4.05, 24.47], [-6.07, -6.07, 24.46], [-6.07, -8.09, 25.64], [-8.13, -6.05, 27.24], [-10.12, -4.04, 6.51], [-4.05, -10.12, 8.13], [-12.14, -4.05, 9.37], [-10.11, -2.02, 9.37], [-10.12, -4.04, 10.61], [-4.05, -10.12, 12.15], [-10.12, -4.05, 14.26], [-4.05, -10.12, 15.77], [0.0, 0.0, 16.95], [-10.12, -2.02, 16.95], [-10.12, -4.05, 18.13], [-4.05, -10.12, 19.65], [-10.12, -4.05, 21.76], [-4.05, -10.12, 23.28], [-0.0, -0.0, 24.47], [-10.11, -2.02, 24.45], [-10.12, -4.05, 25.64], [-4.01, -10.08, 27.22], [-8.2, -0.22, 51.0], [-7.52, 1.92, 50.28], [-9.42, 3.01, 49.32], [-5.89, 0.67, 47.14], [-9.26, 1.45, 46.28], [-7.18, 3.86, 45.47], [-7.87, 0.01, 43.41], [-7.24, 2.12, 42.52], [-9.2, 3.19, 41.71], [-5.84, 0.69, 39.66], [-9.26, 1.45, 38.76], [-7.18, 3.86, 37.95], [-7.87, 0.01, 35.9], [-7.14, 2.14, 35.06], [-9.1, 3.23, 34.22], [-5.55, 0.85, 32.13], [-8.86, 1.63, 31.34], [-6.7, 4.05, 30.35], [-6.17, 5.85, 51.0], [-9.54, -4.15, 50.28], [-11.44, -3.06, 49.32], [-7.92, -5.4, 47.14], [-11.28, -4.62, 46.28], [-9.2, -2.21, 45.47], [-9.89, -6.06, 43.41], [-9.26, -3.95, 42.52], [-11.22, -2.88, 41.71], [-7.87, -5.38, 39.66], [-11.28, -4.62, 38.76], [-9.2, -2.21, 37.95], [-9.89, -6.06, 35.9], [-9.15, -3.93, 35.05], [-11.11, -2.84, 34.21], [-7.59, -5.26, 32.13], [-10.93, -4.48, 31.28], [-8.85, -1.96, 30.59], [-4.15, -9.66, 51.0], [-3.47, -7.52, 50.28], [-5.37, -6.43, 49.32], [-9.94, -0.68, 47.14], [-5.21, -8.0, 46.28], [-3.13, -5.58, 45.47], [-3.82, -9.43, 43.41], [-3.19, -7.32, 42.52], [-5.15, -6.25, 41.71], [-9.89, -0.66, 39.66], [-5.21, -8.0, 38.76], [-3.13, -5.58, 37.95], [-3.82, -9.43, 35.9], [-3.09, -7.3, 35.08], [-5.04, -6.21, 34.22], [-9.61, -0.46, 32.27], [-4.8, -7.84, 31.33], [-2.68, -5.37, 30.47], [-6.17, -4.94, 51.0], [-5.5, -2.8, 50.28], [-7.39, -1.71, 49.32], [-3.87, -4.05, 47.14], [-7.24, -3.28, 46.28], [-5.15, -0.86, 45.47], [-5.84, -4.71, 43.41], [-5.21, -2.6, 42.52], [-7.18, -1.53, 41.71], [-3.82, -4.04, 39.66], [-7.24, -3.28, 38.76], [-5.15, -0.86, 37.95], [-5.84, -4.71, 35.9], [-5.11, -2.58, 35.06], [-7.05, -1.49, 34.21], [-3.54, -3.88, 32.12], [-6.9, -3.1, 31.31], [-4.76, -0.63, 30.45], [-2.13, -3.59, 51.0], [-1.45, -1.45, 50.28], [-3.35, -0.36, 49.32], [-7.92, 5.39, 47.14], [-3.19, -1.93, 46.28], [-1.11, 0.49, 45.47], [-1.8, -3.36, 43.41], [-1.17, -1.25, 42.52], [-3.13, -0.18, 41.71], [-7.87, 5.41, 39.66], [-3.19, -1.93, 38.76], [-1.11, 0.49, 37.95], [-1.8, -3.36, 35.9], [-1.07, -1.24, 35.03], [-3.02, -0.15, 34.21], [-7.59, 5.49, 32.03], [-2.83, -1.75, 31.27], [-0.72, 0.69, 30.5], [-4.15, 1.13, 51.0], [-3.47, 3.27, 50.28], [-5.37, 4.36, 49.32], [-5.89, -10.12, 47.14], [-5.21, 2.79, 46.28], [-7.18, -6.93, 45.47], [-3.82, 1.36, 43.41], [-7.24, -8.67, 42.52], [-5.15, 4.54, 41.71], [-5.84, -10.11, 39.66], [-5.21, 2.79, 38.76], [-7.18, -6.93, 37.95], [-3.82, 1.36, 35.9], [-7.14, -8.65, 35.05], [-5.05, 4.58, 34.21], [-5.57, -9.97, 32.17], [-4.8, 2.97, 31.27], [-6.68, -6.71, 30.46]], "largest_force_eV_per_A": 0.019}, "run_times": ["structure search with the learned potential PET-MAD and D3 (252 atoms): 382 s on 16 vCPUs (AMD EPYC).", "r²SCAN+rVV10 potentials and edges of a bulk crystal in our DFT code, 2 runs (3 to 6 atoms): 9 to 14 s each on 16 vCPUs (AMD EPYC, Intel Xeon).", "HSE06 band edges of a bulk crystal in our DFT code (6 atoms): 27 s on 16 vCPUs (AMD EPYC).", "HSE06 band edges of a bulk crystal in our DFT code (3 atoms): 12 s on 16 vCPUs (AMD EPYC).", "r²SCAN+rVV10 relaxation of a slab in our DFT code, 3 runs (108 to 252 atoms): 100 to 2,384 s each on 16 vCPUs (Intel Xeon).", "r²SCAN+rVV10 single point of a slab in our DFT code, 3 runs (108 to 252 atoms): 39 to 1,011 s each on 16 vCPUs (Intel Xeon)."]}